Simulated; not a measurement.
{"material": "Fm-3m InTe(111) on P6₃mc CdSe(0001)A", "family": "metals on semiconductors and insulators", "design": {"substrate": "CdSe", "film": "InTe", "fit": 1}, "method": "One abrupt interface between two stoichiometric slabs in vacuum, at 0 K, with the film strained to the substrate. Indices are on the axes of each space group's standard setting. Each crystal was relaxed beforehand in r²SCAN+rVV10 in VASP. The learned potential PET-MAD ranked its faces and endings, and with D3 chose the arrangement, and but for magnetic metals and some other magnets set the film's thinning and inner displacements and each slab's far face, which DFT holds as they are. r²SCAN+rVV10 in our DFT code (PAW, 480 eV, dipole correction) relaxed up to 6 Å on each side of the interface, and the same atoms of each slab alone, for up to three pairs of endings. The values are those of the pair with the highest work of separation less the cost of its two cuts, which is the potential's less what the bare slabs gain in DFT. Band edges are those of the unstrained bulk crystals in HSE06, plus any spin–orbit shift from r²SCAN in VASP, lined up by the atoms' potentials in each slab's middle, and followed to the interface along any field there.", "check_against_measurements": {"summary": "The barriers were compared with published measurements on 249 pairs, whatever face was measured and with a pair's two barriers related by its measured gap, and were 0.45 eV off for electrons and 0.53 for holes (root mean square), with the largest misses on wide gaps. Their differences between two substrates under one metal beat predicting none, though for electrons only narrowly without the gaps of over 5 eV, but those between two metals on one substrate didn't: they were 0.44 eV off against 0.38, though 70% of those measured at 0.2 eV or more had the right sign. The works were compared with those of 62 pairs, mostly from liquid drops on ceramics or glass and then raised by 28% (the median by which the solid metals' calculated surface energies exceed their liquids' measured surface tensions), and were 0.76 J/m² too high on average, most of all on nitrides, SiC and diamond, and their differences were worse than predicting none (1.04 against 0.54 J/m²). The dipole is unchecked. Where two metals' barriers were calculated to differ by 0.65 eV or more, the measured difference was typically a third of that, so a ranking of metals is the calculation's, and may not hold in real contacts. The 25 electron barriers that were calculated at 0.6 eV or less, with 1.5 eV or more for holes, were 0.5 eV too low on average. About a fifth of the library was added after this comparison: most of its magnets, ordered alloys and semimetals, every crystal of over 24 atoms, and those with Pr, Nd or a noble gas. Eleven electron barriers with those metals, seven of them Cr's, were then 0.77 eV off, or 0.43 without Cr on BN, which was 2.2 eV too low. Three more were stopped unfinished.", "properties": {"electron barrier": {"bar": "missed, with an error in a change of substrate of 0.63 eV, against a bar of 0.40 and 1.31 for predicting no change", "least_change_taken_as_resolved": "0.65 eV"}, "hole barrier": {"bar": "missed, with an error in a change of substrate of 0.80 eV, against a bar of 0.40 and 1.71 for predicting no change", "least_change_taken_as_resolved": "0.8 eV"}}, "failed": {"a barrier's change between two metals on one substrate": "an error of 0.44 eV, against a bar of 0.40 and 0.38 for predicting no change", "work of separation": "an error in a change of 1.04 J/m², against a bar of 0.45 and 0.54 for predicting no change"}}, "known_limit": "Against measurements of liquid metals on crystals with a gap, this method's works of separation did worse than predicting no change. They are those of ideal, clean faces, and can be many times the measured ones, above all on diamond, SiC and nitrides.", "warnings": ["Nothing tests how far the two crystals would react in time, or whether this interface could be grown. Other faces, endings or oxygen contents can give very different values."], "caution": "Some of these results are doubtful; see the notes after them.", "substrate": {"formula": "CdSe", "space_group": "P6_3mc", "lattice_lengths_A": [4.328, 4.328, 7.049], "face": "(0001)A", "cells_in_the_ending": 4, "outer_planes_before_relaxing": "Cd₃, Se₄ at 0.9 Å", "on_the_relaxed_bare_face": "each element's outermost atom lies at a depth of 0.0 Å for Se and 0.0 Å for Cd", "hse06_gap_eV": 1.46, "r2scan_rvv10_gap_without_spin_orbit_coupling_eV": 1.08, "spin_orbit_coupling_included": true, "bare_ionisation_energy_eV": 5.75, "bare_electron_affinity_eV": 4.29}, "film": {"formula": "InTe", "space_group": "Fm-3m", "lattice_lengths_A": [6.197, 6.197, 6.197], "face": "(111)", "cells_in_the_ending": 1, "outer_planes_before_relaxing": "In, Te at 1.8 Å", "on_the_relaxed_bare_face": "each element's outermost atom lies at a depth of 0.0 Å for In and 1.9 Å for Te", "note": "The lattice lengths are the unstrained crystal's, and the bare levels the strained film's.", "bare_work_function_eV": 4.09}, "fit": "4 cells of InTe(111) on 4 of CdSe(0001)A, with [01-1] along [11-20], in 64.9 Å² and 88 atoms; the film is strained by −1.2% and −1.2% in the plane and +1.5% along its normal", "values": {"electron_barrier_eV": 0.46, "hole_barrier_eV": 0.99, "work_of_separation_J_per_m2": 0.62, "shortest_distance_across_A": 2.83, "interface_dipole_eV": -0.66}, "standard_errors": {}, "definitions": {"electron_barrier_eV": "The substrate's conduction edge less the Fermi level.", "hole_barrier_eV": "The Fermi level less the substrate's valence edge.", "work_of_separation_J_per_m2": "The energy to part the interface into two relaxed slabs, with the film still strained.", "shortest_distance_across_A": "The shortest distance between an atom of the substrate and one of the film.", "interface_dipole_eV": "How far joining raises the film's levels against the substrate's, from where a common vacuum level puts them."}, "search": ["the learned potential PET-MAD, with D3's dispersion, relaxed 64 placings of 4 pairs of endings, and has a work of separation of 0.61 J/m² for this one", "CdSe(0001)A is made neutral by a partly filled outer plane, and ends, before relaxing and in 4 cells of its face, in Cd₃, Se₄ at 0.9 Å", "InTe ends, before relaxing and in one cell of its face, in In, Te at 1.8 Å"], "other_endings": ["in the same DFT with CdSe ending in Se, Cd₄ at 2.7 Å, which ranks 0.13 J/m² behind: electron barrier 0.09 eV, hole barrier 1.37 eV, dipole −0.69 eV and work of separation 0.78 J/m², with a bare ionisation energy of 6.15 eV for CdSe and In–Se nearest across (its joined cell's furthest atom, of In, moved 1.66 Å; less sure, for charge in r²SCAN's own bands, a rearranged joined cell and a rearranged bare slab)", "in the same DFT with CdSe ending in Se, Cd₄ at 2.7 Å and InTe ending in Te, In at 1.8 Å, which ranks 0.58 J/m² behind: electron barrier 0.03 eV, hole barrier 1.43 eV, dipole +0.29 eV and work of separation 0.34 J/m², with a bare ionisation energy of 6.15 eV for CdSe, a bare work function of 5.01 eV for InTe and In–Se nearest across (its joined cell's furthest atom, of Se, moved 1.40 Å; less sure, for charge in r²SCAN's own bands, a rearranged joined cell and a rearranged bare slab)"], "bonding": "shortest distance across 2.83 Å (In–Cd, the film's atom first); contacts within 1.17 times their covalent radii and 0.7 Å of both atoms' shortest: In–Cd 4.6 per nm² at 2.83–2.85 Å, In–Se 4.6 per nm² at 2.91–2.92 Å", "structure": {"cell_A": [[8.657, 0.0, 0.0], [-4.328, 7.497, 0.0], [0.0, 0.0, 51.2]], "symbols": "Cd Se Se Se Se Cd Cd Cd Cd Se Se Se Se Cd Cd Cd Cd Se Se Se Se Cd Cd Cd Cd Se Se Se Se Cd Cd Cd Cd Se Se Se Se Cd Cd Cd Cd Se Se Se Se Cd Cd Cd Cd Se Se Se Se Cd Cd Cd Te In Te In Te In Te In Te In Te In Te In Te In Te In Te In Te In Te In Te In Te In Te In Te In", "substrate_atoms": 56, "positions_from_the_learned_potential_A": [[6.49, 3.73, 6.58], [6.5, 1.34, 7.61], [4.42, 4.94, 7.62], [2.17, 1.25, 7.38], [-0.09, 4.95, 7.6], [2.17, 6.24, 8.28], [4.15, 2.38, 8.58], [-2.16, 6.46, 8.58], [0.19, 2.4, 8.58], [2.16, 6.25, 11.0], [4.32, 2.49, 11.2], [-2.16, 6.26, 11.2], [0.01, 2.49, 11.2], [6.49, 1.25, 12.01], [4.33, 5.0, 12.01], [2.16, 1.25, 12.01], [0.0, 5.0, 12.01], [6.49, 1.25, 14.66], [4.33, 5.0, 14.66], [2.16, 1.25, 14.66], [0.0, 5.0, 14.66], [2.16, 6.25, 15.53], [4.33, 2.5, 15.53], [-2.16, 6.25, 15.53], [0.0, 2.5, 15.53], [2.16, 6.25, 18.18], [4.33, 2.5, 18.18], [-2.16, 6.25, 18.18], [0.0, 2.5, 18.18], [6.49, 1.25, 19.06], [4.33, 5.0, 19.06], [2.16, 1.25, 19.06], [0.0, 5.0, 19.06], [6.49, 1.25, 21.71], [4.33, 5.0, 21.71], [2.16, 1.25, 21.71], [0.0, 5.0, 21.71], [2.16, 6.25, 22.58], [4.33, 2.5, 22.58], [-2.16, 6.25, 22.58], [0.0, 2.5, 22.58], [2.15, 6.24, 25.21], [4.32, 2.49, 25.24], [-2.18, 6.23, 25.24], [-0.02, 2.49, 25.24], [6.48, 1.23, 26.1], [4.3, 5.0, 26.1], [2.15, 1.24, 26.08], [0.0, 5.0, 26.11], [6.46, 1.11, 28.74], [4.19, 5.05, 28.74], [2.14, 1.24, 28.73], [0.08, 5.05, 28.75], [4.36, 2.52, 29.43], [-2.19, 6.16, 29.43], [-0.09, 2.52, 29.43], [2.12, 1.22, 44.62], [-0.04, 2.47, 43.21], [2.11, 3.72, 41.1], [2.11, 1.22, 39.42], [-0.05, 2.47, 37.6], [2.11, 3.74, 35.79], [2.12, 1.23, 33.88], [-0.08, 2.49, 32.26], [4.29, 4.97, 44.62], [2.12, 6.22, 43.21], [4.27, 7.47, 41.1], [4.27, 4.97, 39.42], [2.11, 6.22, 37.6], [4.26, 7.46, 35.79], [4.29, 4.97, 33.95], [2.14, 6.25, 30.52], [6.45, 1.22, 44.62], [4.29, 2.47, 43.21], [6.44, 3.72, 41.1], [6.44, 1.22, 39.42], [4.27, 2.47, 37.6], [6.45, 3.72, 35.66], [6.45, 1.23, 33.95], [4.32, 2.49, 32.26], [-0.04, 4.97, 44.62], [-2.2, 6.22, 43.21], [-0.06, 7.47, 41.1], [-0.05, 4.97, 39.42], [-2.22, 6.22, 37.6], [-0.04, 7.46, 35.79], [-0.05, 4.98, 33.95], [-2.21, 6.19, 32.26]], "relaxed_positions_A": [[6.49, 3.73, 6.58], [6.5, 1.34, 7.61], [4.42, 4.94, 7.62], [2.17, 1.25, 7.38], [-0.09, 4.95, 7.6], [2.17, 6.24, 8.28], [4.15, 2.38, 8.58], [-2.16, 6.46, 8.58], [0.19, 2.4, 8.58], [2.16, 6.25, 11.0], [4.32, 2.49, 11.2], [-2.16, 6.26, 11.2], [0.01, 2.49, 11.2], [6.49, 1.25, 12.01], [4.33, 5.0, 12.01], [2.16, 1.25, 12.01], [0.0, 5.0, 12.01], [6.49, 1.25, 14.66], [4.33, 5.0, 14.66], [2.16, 1.25, 14.66], [0.0, 5.0, 14.66], [2.16, 6.25, 15.53], [4.33, 2.5, 15.53], [-2.16, 6.25, 15.53], [0.0, 2.5, 15.53], [2.16, 6.25, 18.18], [4.33, 2.5, 18.18], [-2.16, 6.25, 18.18], [0.0, 2.5, 18.18], [6.49, 1.25, 19.06], [4.33, 5.0, 19.06], [2.16, 1.25, 19.06], [0.0, 5.0, 19.06], [6.49, 1.25, 21.71], [4.33, 5.0, 21.71], [2.16, 1.25, 21.71], [0.0, 5.0, 21.71], [2.16, 6.25, 22.58], [4.33, 2.5, 22.58], [-2.16, 6.25, 22.58], [0.0, 2.5, 22.58], [2.15, 6.24, 25.2], [4.31, 2.5, 25.23], [-2.18, 6.23, 25.23], [-0.02, 2.5, 25.23], [6.47, 1.23, 26.1], [4.29, 5.0, 26.1], [2.14, 1.24, 26.08], [-0.01, 5.0, 26.1], [6.46, 1.1, 28.74], [4.17, 5.06, 28.74], [2.14, 1.23, 28.73], [0.09, 5.06, 28.75], [4.37, 2.53, 29.43], [-2.2, 6.15, 29.43], [-0.09, 2.52, 29.41], [2.14, 1.21, 44.67], [-0.02, 2.46, 43.26], [2.13, 3.72, 41.15], [2.13, 1.22, 39.47], [-0.04, 2.47, 37.65], [2.12, 3.74, 35.82], [2.15, 1.21, 33.9], [-0.08, 2.5, 32.26], [4.3, 4.96, 44.67], [2.14, 6.21, 43.26], [4.29, 7.47, 41.15], [4.29, 4.97, 39.47], [2.13, 6.22, 37.65], [4.27, 7.46, 35.82], [4.32, 4.95, 33.98], [2.13, 6.24, 30.46], [6.47, 1.21, 44.67], [4.31, 2.46, 43.26], [6.45, 3.72, 41.15], [6.46, 1.22, 39.47], [4.29, 2.47, 37.65], [6.46, 3.72, 35.69], [6.45, 1.24, 33.97], [4.32, 2.5, 32.26], [-0.02, 4.96, 44.67], [-2.19, 6.21, 43.26], [-0.04, 7.47, 41.15], [-0.04, 4.97, 39.47], [-2.2, 6.22, 37.65], [-0.03, 7.47, 35.84], [-0.05, 4.97, 33.97], [-2.22, 6.19, 32.26]], "largest_force_eV_per_A": 0.034}, "notes_on_the_results": {"warnings": ["The slab of CdSe carries a field, by which its levels are put 0.13 eV higher at the interface than in its middle. The values are less sure for that.", "CdSe's bare levels, and so the dipole, are those of its partly filled plane, and may be far from a real surface's. So may the line-up, where the crystals hardly bond.", "The joined cell has rearranged, moving an atom of In in InTe by 1.7 Å, and another search could end elsewhere.", "The crystals have begun to react or mix, and the values include that. These atoms have lost at least half of their shortest bonds to their own crystal, and are bonded to the other: 1 In of InTe (from Te to Se)."]}, "run_times": ["structure search with the learned potential PET-MAD and D3 (88 atoms): 242 s on 16 vCPUs (AMD EPYC).", "r²SCAN+rVV10 potentials and edges of a bulk crystal in our DFT code (4 atoms): 6 s on 16 vCPUs (AMD EPYC).", "HSE06 band edges of a bulk crystal in our DFT code (4 atoms): 26 s on 16 vCPUs (Intel Xeon).", "r²SCAN+rVV10 relaxation of a slab in our DFT code, 7 runs (32 to 88 atoms): 17 to 158 s each on 16 vCPUs (AMD EPYC).", "r²SCAN+rVV10 single point of a slab in our DFT code, 7 runs (32 to 88 atoms): 14 to 306 s each on 16 vCPUs (AMD EPYC, Intel Xeon)."]}